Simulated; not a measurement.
{"series": "Mn clusters on β-Si₃N₄(10-10) with 4.5 NH₂ and 4.5 NH per nm²", "what_changes": "the number of atoms", "about": "These values are gathered from the members' own records, and the series may have further members that aren't given here. A pair of members is compared in the methods that have both. The methods disagree on it if two put it in opposite orders, each by more than any stated margin, and it's otherwise too close to tell if one is within that margin. Signs are counted likewise. A percentage is null where the mean size is within the margin. Agreement between methods doesn't show that they're right.", "quantities": [{"quantity": "heaped less flat, for the whole cluster (positive if flat is lower), in eV", "methods_and_checks": ["Slab DFT in our DFT code, on the lowest flat and heaped clusters that a search with learned potentials and DFT found. Each semilocal method relaxed those, and any hybrid's or VASP's values are single points. A positive binding is a gain. One that breaks or much stretches a bond of the slab counts as reacted, and is used only where no other was found, or where most clusters react. A cluster is heaped if an atom sits on top of others, or stands over 1.2 Å above one and clearly further from the slab, so an upright one counts. Any other is called flat, and can be tilted, puckered or even three-dimensional. Either may be a saddle. This method missed our own marks against measurements. In r²SCAN+rVV10, dimers' binding on metals had a median error of 47% (0.09 eV; always guessing the measured median gives 34%), too strong in 6 of 14, with the right sign in 10 of 11 changes over 0.1 eV. Lone atoms' binding, nearly all on metals, had a median error of 26% (0.53 eV; always guessing the measured median gives 15%), too strong in 21 of 26, with the right sign in 48 of 62 changes over 0.1 eV. Whether the flat cluster of six is the lower gave the observed wetting in 50 of 59 pairs, and wrongly said 'wets' in 9 and 'does not wet' in 0, while guessing that metals alone are wetted gets 50. No nitride, silica or passivated face was among these. The search can miss a form's lowest cluster, and the slab, its mesh or a sheet's cell can be too small. A search of twice the effort from another seed, on 25 random pairs whose surface mostly stays intact, ended over 0.1 eV lower for 8 of 129 structures and as much higher for 1 (by at most 1.2 eV, or 11% of that one's binding against free atoms). It found 6 forms that the first hadn't, and missed 3. With a denser mesh (and a metal one layer thicker) or a wider sheet, the binding per atom of 12 clusters of four against free atoms moved by at most 0.09 eV (2%). Heaped less flat moved by at most 0.11 eV (10% of its mean size), but for one case whose new search missed the lowest heap, by 2.0 eV."], "members": [{"member": "2 atoms", "note": "Its heaped form reaches 1.4 Å deeper than the flat one, into the surface or a hollow of it, and so isn't a mound on top. Its own record lists doubts.", "r²SCAN+rVV10": 0.14, "PBEsol": 0.3, "rev-vdW-DF2": 0.33, "HSE06+D3(BJ)": 0.26}, {"member": "3 atoms", "note": "Its heaped form reaches 1.0 Å deeper than the flat one, into the surface or a hollow of it, and so isn't a mound on top. Its own record lists doubts.", "r²SCAN+rVV10": -0.03, "PBEsol": -0.16, "rev-vdW-DF2": -0.03}, {"member": "4 atoms", "note": "Its flat form's atoms differ in height by 0.9 Å, so that form isn't a level layer. Its own record lists doubts.", "r²SCAN+rVV10": -0.33, "PBEsol": -0.29, "rev-vdW-DF2": -0.36, "HSE06+D3(BJ)": -0.27}, {"member": "5 atoms", "note": "Its flat form's atoms differ in height by 1.1 Å, so that form isn't a level layer. Its own record lists doubts.", "r²SCAN+rVV10": -1.19, "PBEsol": -0.99, "rev-vdW-DF2": -0.96}, {"member": "6 atoms", "note": "Its flat form's atoms differ in height by 0.9 Å, so that form isn't a level layer. Its own record lists doubts.", "r²SCAN+rVV10": -2.14, "rev-vdW-DF2": -2.67, "HSE06+D3(BJ)": -1.88}], "agreement": {"margin": 0.05, "all methods": {"on_each_member's_sign": {"agree": 4, "disagree": 0, "too_close_to_tell": 1}, "on_each_pair's_order": {"agree": 10, "disagree": 0}}, "rev-vdW-DF2 against r²SCAN+rVV10": {"on_each_member's_sign": {"agree": 4, "disagree": 0, "too_close_to_tell": 1}, "on_each_pair's_order": {"agree": 10, "disagree": 0}, "mean_difference": -0.028, "mean_absolute_difference_as_percent_of_the_mean_size": 25.6, "mean_absolute_difference_in_changes_between_members_as_percent_of_their_mean_size": 30.4}, "PBEsol against r²SCAN+rVV10": {"on_each_member's_sign": {"agree": 3, "disagree": 0, "too_close_to_tell": 1}, "on_each_pair's_order": {"agree": 6, "disagree": 0}, "mean_difference": 0.0675, "mean_absolute_difference_as_percent_of_the_mean_size": 31.4, "mean_absolute_difference_in_changes_between_members_as_percent_of_their_mean_size": 25.9}, "HSE06+D3(BJ) against r²SCAN+rVV10": {"on_each_member's_sign": {"agree": 3, "disagree": 0}, "on_each_pair's_order": {"agree": 3, "disagree": 0}, "mean_difference": 0.147, "mean_absolute_difference_as_percent_of_the_mean_size": 16.9, "mean_absolute_difference_in_changes_between_members_as_percent_of_their_mean_size": 8.8}}}, {"quantity": "binding of the last atom, against a lone adatom, in eV", "methods_and_checks": ["Slab DFT in our DFT code, on the lowest flat and heaped clusters that a search with learned potentials and DFT found. Each semilocal method relaxed those, and any hybrid's or VASP's values are single points. A positive binding is a gain. One that breaks or much stretches a bond of the slab counts as reacted, and is used only where no other was found, or where most clusters react. A cluster is heaped if an atom sits on top of others, or stands over 1.2 Å above one and clearly further from the slab, so an upright one counts. Any other is called flat, and can be tilted, puckered or even three-dimensional. Either may be a saddle. This method missed our own marks against measurements. In r²SCAN+rVV10, dimers' binding on metals had a median error of 47% (0.09 eV; always guessing the measured median gives 34%), too strong in 6 of 14, with the right sign in 10 of 11 changes over 0.1 eV. Lone atoms' binding, nearly all on metals, had a median error of 26% (0.53 eV; always guessing the measured median gives 15%), too strong in 21 of 26, with the right sign in 48 of 62 changes over 0.1 eV. Whether the flat cluster of six is the lower gave the observed wetting in 50 of 59 pairs, and wrongly said 'wets' in 9 and 'does not wet' in 0, while guessing that metals alone are wetted gets 50. No nitride, silica or passivated face was among these. The search can miss a form's lowest cluster, and the slab, its mesh or a sheet's cell can be too small. A search of twice the effort from another seed, on 25 random pairs whose surface mostly stays intact, ended over 0.1 eV lower for 8 of 129 structures and as much higher for 1 (by at most 1.2 eV, or 11% of that one's binding against free atoms). It found 6 forms that the first hadn't, and missed 3. With a denser mesh (and a metal one layer thicker) or a wider sheet, the binding per atom of 12 clusters of four against free atoms moved by at most 0.09 eV (2%). Heaped less flat moved by at most 0.11 eV (10% of its mean size), but for one case whose new search missed the lowest heap, by 2.0 eV."], "members": [{"member": "2 atoms", "note": "Its heaped form reaches 1.4 Å deeper than the flat one, into the surface or a hollow of it, and so isn't a mound on top. Its own record lists doubts.", "r²SCAN+rVV10": 0.69, "PBEsol": 1.02, "rev-vdW-DF2": 0.84, "HSE06+D3(BJ)": 0.47}, {"member": "3 atoms", "note": "Its heaped form reaches 1.0 Å deeper than the flat one, into the surface or a hollow of it, and so isn't a mound on top. Its own record lists doubts.", "r²SCAN+rVV10": 1.33, "PBEsol": 1.98, "rev-vdW-DF2": 1.33}, {"member": "4 atoms", "note": "Its flat form's atoms differ in height by 0.9 Å, so that form isn't a level layer. Its own record lists doubts.", "r²SCAN+rVV10": 1.7, "PBEsol": 1.72, "rev-vdW-DF2": 1.61}, {"member": "5 atoms", "note": "Its flat form's atoms differ in height by 1.1 Å, so that form isn't a level layer. Its own record lists doubts.", "r²SCAN+rVV10": 1.44, "PBEsol": 2.08, "rev-vdW-DF2": 1.76}, {"member": "6 atoms", "note": "Its flat form's atoms differ in height by 0.9 Å, so that form isn't a level layer. Its own record lists doubts.", "r²SCAN+rVV10": 1.89, "PBEsol": 3.77, "rev-vdW-DF2": 2.67}], "agreement": {"margin": 0.05, "all methods": {"on_each_member's_sign": {"agree": 5, "disagree": 0}, "on_each_pair's_order": {"agree": 8, "disagree": 2}}, "PBEsol against r²SCAN+rVV10": {"on_each_member's_sign": {"agree": 5, "disagree": 0}, "on_each_pair's_order": {"agree": 8, "disagree": 2}, "mean_difference": 0.704, "mean_absolute_difference_as_percent_of_the_mean_size": 49.9, "mean_absolute_difference_in_changes_between_members_as_percent_of_their_mean_size": 145.8}, "rev-vdW-DF2 against r²SCAN+rVV10": {"on_each_member's_sign": {"agree": 5, "disagree": 0}, "on_each_pair's_order": {"agree": 9, "disagree": 1}, "mean_difference": 0.232, "mean_absolute_difference_as_percent_of_the_mean_size": 19.0, "mean_absolute_difference_in_changes_between_members_as_percent_of_their_mean_size": 74.4}}}]}